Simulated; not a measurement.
{"material": "amorphous Si₅₀La₃₈Al₇Ti₅ oxide", "family": "silicate, aluminate and oxynitride glasses", "design": {"Al": 7, "Mg": 0, "Sr": 0, "La": 38, "Y": 0, "Sc": 0, "Ta": 0, "Ti": 5, "nitrogen": 0}, "nominal_atomic_percent": {"Si": 18.02, "La": 13.69, "Al": 2.52, "Ti": 1.8, "O": 63.96}, "method": "One small cell of this glass, which a learned potential quenched from the melt. r²SCAN in the DFT code relaxed the atoms without spin, in a cell whose volume the potential had set, and HSE06 was run on the result. A gap lies between a cell's highest filled and lowest empty levels at Γ, so tail and defect states count. The formation energy is from the elements' crystals and O₂ and N₂ molecules, with no correction. The quench is many orders of magnitude faster than any real melt's, and the glass has no hydrogen or pores, so a deposited film may be denser or lighter. This composition may crystallise or unmix when it is really melted.", "check_against_measurements": "None of these values has been checked against measurements.", "atoms_in_the_cell": {"Al": 2, "La": 12, "O": 53, "Si": 15, "Ti": 1}, "shows_crystalline_order": false, "formation_energy_ev_per_atom": -3.298, "r2scan_gap_ev": 3.984, "hse06_gap_ev": 5.274, "relaxation": {"converged": true, "steps": 21, "energy_change_ev": -0.196, "largest_force_left_ev_per_angstrom": 0.033}, "structure_from_the_learned_potential": {"cubic_cell_side_angstrom": 10.702, "positions_angstrom": {"Al": [[9.05, 6.108, 10.38], [6.093, 7.984, 9.184]], "La": [[8.101, 2.573, 9.519], [1.905, 5.903, 7.29], [6.705, 3.374, 5.49], [6.634, 10.217, 6.939], [0.828, 0.715, 9.939], [3.262, 6.383, 0.375], [9.871, 3.517, 2.371], [3.157, 2.559, 2.298], [3.339, 7.968, 4.742], [0.574, 9.905, 6.301], [10.377, 3.059, 6.542], [4.39, 10.206, 0.69]], "O": [[6.168, 1.126, 9.031], [5.605, 3.628, 9.489], [2.647, 9.08, 7.068], [10.586, 9.685, 1.332], [4.789, 9.744, 5.351], [8.197, 10.673, 5.247], [2.705, 7.435, 9.084], [7.892, 9.726, 1.424], [5.704, 1.365, 5.603], [5.991, 8.301, 0.395], [6.187, 5.008, 6.926], [6.26, 7.689, 7.375], [8.345, 7.075, 0.903], [5.969, 6.717, 4.939], [9.296, 1.011, 0.257], [10.198, 9.785, 8.561], [5.328, 6.342, 9.522], [2.925, 8.42, 1.745], [9.066, 8.092, 6.94], [2.676, 5.041, 2.16], [1.065, 2.867, 0.647], [2.617, 9.985, 9.708], [7.704, 8.862, 9.052], [1.834, 4.905, 9.682], [10.127, 4.837, 0.208], [4.309, 0.669, 3.27], [1.403, 1.196, 7.581], [9.312, 0.752, 2.839], [3.143, 1.269, 5.633], [2.115, 3.556, 6.764], [9.829, 7.169, 9.261], [2.292, 5.842, 4.642], [0.54, 7.553, 5.805], [4.786, 9.169, 8.876], [8.227, 2.566, 7.253], [6.883, 7.824, 2.888], [7.638, 3.343, 1.393], [4.224, 1.776, 0.068], [10.567, 1.078, 5.142], [7.337, 5.192, 3.233], [3.876, 2.114, 8.112], [1.374, 3.398, 3.678], [10.567, 3.067, 9.05], [10.04, 5.433, 6.568], [8.667, 6.896, 4.732], [5.727, 5.088, 0.98], [1.634, 9.511, 4.031], [7.699, 5.119, 9.756], [8.701, 2.629, 4.42], [2.215, 0.393, 1.524], [4.005, 6.573, 6.573], [0.107, 5.491, 2.992], [5.432, 3.426, 3.079]], "Si": [[7.318, 8.2, 1.356], [7.27, 6.678, 3.956], [5.624, 6.457, 6.566], [9.237, 10.606, 1.441], [9.101, 1.017, 4.449], [2.674, 2.052, 7.011], [0.634, 3.962, 10.203], [1.594, 5.034, 3.433], [9.219, 8.483, 8.55], [4.923, 2.122, 9.345], [3.167, 8.919, 8.593], [9.752, 6.918, 5.972], [6.121, 5.065, 10.062], [4.465, 0.577, 4.876], [6.498, 4.188, 2.165]], "Ti": [[1.558, 9.59, 2.236]]}}, "structure_relaxed_by_dft": {"cubic_cell_side_angstrom": 10.702, "positions_angstrom": {"Al": [[9.055, 6.138, 10.345], [6.134, 8.028, 9.184]], "La": [[8.004, 2.481, 9.609], [1.89, 5.93, 7.231], [6.701, 3.248, 5.541], [6.805, 9.955, 6.624], [0.842, 0.738, 9.977], [3.214, 6.316, 0.333], [9.848, 3.673, 2.416], [3.11, 2.571, 2.39], [3.487, 7.839, 4.545], [0.711, 9.898, 6.253], [10.33, 3.035, 6.621], [4.441, 10.344, 0.433]], "O": [[5.921, 1.139, 9.553], [5.576, 3.702, 9.512], [2.702, 9.02, 7.021], [10.653, 9.665, 1.307], [4.803, 9.669, 5.278], [8.277, 10.61, 5.023], [2.686, 7.418, 9.062], [7.978, 9.715, 1.593], [5.715, 1.233, 5.723], [6.052, 8.444, 0.372], [6.188, 4.95, 6.9], [6.299, 7.622, 7.379], [8.337, 7.122, 0.856], [5.992, 6.706, 4.939], [9.277, 0.897, 0.195], [10.233, 9.786, 8.473], [5.377, 6.402, 9.566], [2.962, 8.355, 1.678], [8.964, 8.115, 6.899], [2.717, 5.129, 2.238], [0.968, 2.896, 0.72], [2.624, 9.992, 9.618], [7.717, 8.934, 9.007], [1.793, 4.859, 9.669], [10.13, 4.9, 0.224], [4.302, 0.758, 3.362], [1.418, 1.207, 7.649], [9.5, 0.841, 2.781], [3.141, 1.213, 5.71], [2.07, 3.542, 6.75], [9.808, 7.189, 9.198], [2.251, 5.865, 4.713], [0.477, 7.534, 5.881], [4.786, 9.14, 8.862], [8.162, 2.39, 7.342], [6.813, 7.774, 2.843], [7.593, 3.314, 1.404], [3.844, 2.054, 0.071], [10.602, 1.1, 5.193], [7.37, 5.171, 3.226], [3.923, 2.194, 8.083], [1.336, 3.473, 3.685], [10.496, 3.045, 9.105], [9.92, 5.407, 6.536], [8.659, 6.925, 4.685], [5.724, 5.104, 1.013], [1.756, 9.422, 3.961], [7.717, 5.102, 9.765], [8.735, 2.629, 4.453], [2.296, 0.348, 1.493], [4.033, 6.558, 6.541], [0.141, 5.615, 2.992], [5.411, 3.456, 3.13]], "Si": [[7.332, 8.239, 1.36], [7.27, 6.659, 3.92], [5.635, 6.398, 6.567], [9.317, 10.595, 1.458], [9.204, 1.044, 4.387], [2.667, 2.067, 7.044], [0.58, 3.955, 10.234], [1.591, 5.095, 3.463], [9.22, 8.519, 8.503], [4.76, 2.271, 9.465], [3.182, 8.878, 8.549], [9.688, 6.912, 5.977], [6.148, 5.109, 10.104], [4.458, 0.536, 4.939], [6.478, 4.172, 2.186]], "Ti": [[1.642, 9.532, 2.183]]}}, "run_times": ["a learned potential's quench at 7 K/ps in LAMMPS, 4 melts to a run, 4 runs (397 to 402 atoms): 2,724 to 2,747 s each on 4 vCPUs (Intel Xeon).", "a learned potential's quench of 6 small cells in LAMMPS (78 atoms): 266 s on 4 vCPUs (AMD EPYC).", "r²SCAN relaxation, 6 runs (78 to 83 atoms): 50 to 157 s each on 16 vCPUs (Intel Xeon).", "r²SCAN single point, 6 runs (78 to 83 atoms): 9 to 21 s each on 16 vCPUs (Intel Xeon).", "HSE06 single point, 6 runs (78 to 83 atoms): 24 to 52 s each on 16 vCPUs (Intel Xeon)."]}